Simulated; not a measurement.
{"formula": "LaIr2GaGe", "space_group": "P4/nmm", "property": "orbital make-up of the electronic states", "method": {"name": "r²SCAN, with Löwdin's projections of the states", "program": "our DFT code", "known_error": "In our tests on 61 crystals, our DFT code and VASP agreed within 0.05 eV on a centre and 1 point on a share nine times in ten, but another choice of orbitals often changes a share by 10 to 60% of itself, and typically moves a centre by 0.1 eV, or by 0.3 for an early metal's d and 0.7 for a metal's p."}, "notes": ["Our DFT code projects the states on free atoms' orbitals, made orthogonal by Löwdin's method, and our own script averages over energy, so counts and shares are approximate.", "A shell's centre is the mean energy of the middle 80% of its filled states, over all its element's atoms, and its marks are the means around their 10% and 90% points. Its count includes its share of the bonds, so a formally empty shell has one too.", "Energies are from the Fermi level, and states are counted down to −12 eV, or −17 for La 5d, Ga 4s, Ga 4p, Ge 4s and Ge 4p. A shell may have gaps between its marks, so its centre is a mean and needn't be a level. Weight in a distant band can pull a mark far out, and the centre too.", "Densities of states are of both spins, and are converged to about 5%, except beside narrow peaks and in dips. Those at the Fermi level are averaged over about 0.1 eV, so beside a steep edge they take in its tail.", "The rest of the states lies in shells that aren't named, such as most elements' outer s, or in no orbital, as between the atoms. Most metals' empty p shells aren't projected on, so their neighbours' counts and shares take in part of that weight.", "The d shell of La is wide enough to take in part of the neighbours' states, so its weight in the filled states and at the Fermi level can be too high.", "The f shell of La is empty in the free atom, so its count is mixed in from other states, and its weight in the filled states and at the Fermi level depends much on the projection.", "These states are calculated without spin–orbit coupling, which would split Ir 5d."], "values": {"filled_shells": {"La 5d": {"electrons_per_atom": 2.0, "centre_eV": -3.07, "lower_mark_eV": -7.8, "upper_mark_eV": -0.4}, "La 4f": {"electrons_per_atom": 0.2, "centre_eV": -2.09, "lower_mark_eV": -4.9, "upper_mark_eV": -0.2}, "Ir 5d": {"electrons_per_atom": 8.1, "centre_eV": -2.94, "lower_mark_eV": -5.2, "upper_mark_eV": -1.4}, "Ga 4s": {"electrons_per_atom": 1.1, "centre_eV": -6.95, "lower_mark_eV": -9.2, "upper_mark_eV": -2.3}, "Ga 4p": {"electrons_per_atom": 2.0, "centre_eV": -3.71, "lower_mark_eV": -7.8, "upper_mark_eV": -0.5}, "Ge 4s": {"electrons_per_atom": 1.3, "centre_eV": -9.69, "lower_mark_eV": -10.8, "upper_mark_eV": -4.3}, "Ge 4p": {"electrons_per_atom": 2.8, "centre_eV": -4.15, "lower_mark_eV": -6.1, "upper_mark_eV": -1.2}}, "states_at_the_fermi_level_per_eV_per_atom": 0.58, "mean_states_per_eV_per_atom_in_ranges_from_the_fermi_level": {"−1.5 to 0 eV": 0.46, "−0.3 to 0 eV": 0.5, "0 to 0.3 eV": 0.63, "0 to 1.5 eV": 0.55}, "shares_at_the_fermi_level_percent": {"Ir 5d": 31, "La 5d": 25, "Ga 4p": 21, "Ge 4p": 9, "La 4f": 4, "Ga 4s": 2, "Ge 4s": 2, "the rest": 7}, "states_at_the_fermi_level_per_eV_per_atom_of_its_element": {"La 5d": 0.72, "La 4f": 0.11, "Ir 5d": 0.44, "Ga 4s": 0.063, "Ga 4p": 0.62, "Ge 4s": 0.052, "Ge 4p": 0.25}}, "structure": {"origin_choice": 2, "cell": {"a": 4.222, "c": 10.515}, "sites": [["La", "2c", 0.25, 0.25, 0.2517], ["Ir", "2a", 0.75, 0.25, 0], ["Ir", "2c", 0.25, 0.25, 0.6363], ["Ga", "2b", 0.75, 0.25, 0.5], ["Ge", "2c", 0.25, 0.25, 0.8738]], "relaxed_in": "r²SCAN", "starting_structure": "a guess, made by putting other elements into another crystal's structure, and relaxing or resizing it with learned potentials"}, "ground_state": {"method": "r²SCAN", "program": "our DFT code", "energy_above_hull_meV_per_atom": 0, "magnetic_order": "none"}, "notes_on_the_results": {"notes": ["Within 1.5 eV of the Fermi level the density of states, per eV and atom and averaged over about 0.1 eV, is highest (0.77) at the lower end of that range. Within 1.5 eV of the Fermi level it is lowest (0.37) at the upper end of that range."]}, "run_times": {"this_property": ["Our DFT code, r²SCAN single point with density of states (10 atoms, 324 k-points, 1,792-point k-mesh for the density of states): 25 s on 16 vCPUs (Intel Xeon)."]}}